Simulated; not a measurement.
{"formula": "Mg4Pt4Si3", "space_group": "C2/c", "property": "Bader charges", "method": {"name": "r²SCAN, with Bader's analysis of the density", "program": "our DFT code", "known_error": "In our tests on over 100 crystals, our DFT code's and VASP's mean charges of an element differed by 0.01 e in the median, and by about 0.3 e at most, in perchlorates, where our DFT code's match a calculation with all the electrons."}, "notes": ["Sites are numbered by element in the order of the structure's list, and are given only where an element's atoms differ by 0.05 e or more.", "A Bader charge is not an oxidation state: in a salt it's usually smaller, and in an alloy it also counts how the atoms share the space.", "Our own script averages the atoms' charges, and gives any maximum of the density on a bond between two like atoms of a non-metal or metalloid to those atoms.", "Electrons between the atoms, as in an electride, count as an atom's unless the density has a maximum there.", "The values leave out spin–orbit coupling."], "values": {"mean_charges_e": {"Mg": 1.64, "Pt": -2.33, "Si": 0.92}, "charges_of_unlike_sites_e": {"Pt1": -2.53, "Pt2": -2.13, "Si1": 0.71, "Si2": 1.03}, "mean_basin_volumes_Å3": {"Mg": 6.1, "Pt": 30.0, "Si": 13.6}}, "structure": {"cell": {"a": 19.954, "b": 5.312, "c": 7.392, "beta": 109.28}, "sites": [["Mg", "8f", 0.0678, 0.1396, 0.1737], ["Mg", "8f", 0.1702, 0.3777, 0.908], ["Pt", "8f", 0.0615, 0.3443, 0.526], ["Pt", "8f", 0.2186, 0.1473, 0.3083], ["Si", "4e", 0, 0.6069, 0.25], ["Si", "8f", 0.1678, 0.1343, 0.558]], "relaxed_in": "r²SCAN", "starting_structure": "a guess, made by putting other elements into another crystal's structure, and relaxing or resizing it with learned potentials"}, "ground_state": {"method": "r²SCAN", "program": "our DFT code", "energy_above_hull_meV_per_atom": 0, "magnetic_order": "none"}, "run_times": {"this_property": ["Our DFT code, r²SCAN single point with Bader charges (22 atoms, 240 k-points): 39 s on 16 vCPUs (AMD EPYC)."]}}